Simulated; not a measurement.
{"property": "nucleation of a metal on a surface: a small cluster, flat against heaped", "metal": "Sb", "atoms": 3, "substrate": "θ-TaN(0001), with a full layer of NH in the places of the next N", "series": ["Sb clusters on θ-TaN(0001), with a full layer of NH in the places of the next N, by the number of atoms", "Clusters of 3 atoms on θ-TaN(0001), with a full layer of NH in the places of the next N, by the metal", "Clusters of 3 Sb atoms, by the substrate"], "slab": "The slab was cut from the bulk crystal, with 7 atomic layers, and Ta outermost on both sides before its top was covered. The lowest 3 are held at the bulk's places. Its cell has 108 atoms. θ-TaN has the structure of WC, and isn't the usual hexagonal phase, ε. Barrier films are mostly cubic or amorphous. The full, ordered layer is an idealised ending.", "method": "Plane-wave PAW DFT, with a dipole correction, a 3×3 k-mesh and 0.15 eV of Gaussian smearing, from which the energies are extrapolated to none. PBEsol (cutoff 510 eV) chose the structures. r²SCAN+rVV10 (510 eV) and RPBE (510 eV) relaxed those again wherever they give a value, with no wider search. All are on r²SCAN+rVV10's lattice. In the DFT code each final energy had a search for lower electronic states with collinear spins, which doesn't try every magnetic order. There is no spin–orbit, zero-point or thermal term, and no vibrations were calculated. The free atom is in each method's lowest state, which needn't be the real atom's.", "search": "The learned potentials PET-MAD-S v1.6.0 and PET-OMat-S v1.0.0 (with D3) and a third one relaxed 434 random, grown and altered starts, some of them as deep as the lone adatom, and any that split or came within 4.3 Å of its periodic image was dropped. PBEsol at 450 eV on a 2×2 k-mesh shifted off Γ began to relax 24 of their low structures, and went on with 11, of which 6 had the full settings. A potential also chose some of the relaxations' steps, but every structure here ends on DFT's own forces (at most 0.06 eV/Å, or 0.08 in the other relaxed methods). The lone adatom was relaxed from a structure that another search had found.", "definitions": "A cluster is heaped if an atom sits on top of others, or stands over 1.2 Å above one and clearly further from the slab, so an upright one counts. Any other is called flat, and can be tilted, puckered or even three-dimensional. Either may be a saddle. One under which a bond of the slab has parted counts apart, as reacted. Reactions, alloying and defects weren't searched for. But for their difference, the energies are of the lower of flat and heaped, and a positive binding is a gain.", "known_errors": "This method missed our own marks against measurements. In r²SCAN+rVV10, dimers' binding on metals had a median error of 47% (0.09 eV; always guessing the measured median gives 34%), too strong in 6 of 14, with the right sign in 10 of 11 changes over 0.1 eV. Lone atoms' binding, nearly all on metals, had a median error of 26% (0.53 eV; always guessing the measured median gives 15%), too strong in 21 of 26, with the right sign in 48 of 62 changes over 0.1 eV. Whether the flat cluster of six is the lower gave the observed wetting in 50 of 59 pairs, and wrongly said 'wets' in 9 and 'does not wet' in 0, while guessing that metals alone are wetted gets 50. No nitride, silica or passivated face was among these. A search of twice the effort from another seed, on 25 random pairs of this sort, ended over 0.1 eV lower for 8 of 129 structures and as much higher for 1 (by at most 1.2 eV, or 11% of that one's binding against free atoms). It found 6 forms that the first hadn't, and missed 3. With a denser mesh (and a metal one layer thicker) or a wider sheet, the binding per atom of 12 clusters of four against free atoms moved by at most 0.09 eV (2%). Heaped less flat moved by at most 0.11 eV (10% of its mean size), but for one case whose new search missed the lowest heap, by 2.0 eV.", "doubts": ["Some of these results are doubtful; see the notes after them."], "note": "Its flat form's atoms differ in height by 1.2 Å, so that form isn't a level layer.", "energies_eV": {"heaped less flat, for the whole cluster (positive if flat is lower)": {"PBEsol": 0.43, "r²SCAN+rVV10": 0.35}, "binding per atom, against lone adatoms": {"PBEsol": 1.14, "r²SCAN+rVV10": 1.17}, "binding of the last atom, against a lone adatom": {"PBEsol": 1.93, "r²SCAN+rVV10": 1.93}, "binding per atom, against free atoms": {"PBEsol": 2.32, "r²SCAN+rVV10": 2.07}}, "agreement_on_the_sign": {"heaped less flat, for the whole cluster (positive if flat is lower)": "all 2 methods agree", "binding per atom, against lone adatoms": "all 2 methods agree"}, "changes_of_form": ["Of the heaped structures that PBEsol followed, 5 became flat. So the one that is given may be barely stable, or a saddle."], "structures_in_PBEsol": {"surface_cell_ang": [[10.15, 0.0], [-5.07, 8.79]], "flat": {"shape": "planar", "raised_atoms": 0, "distances_between_neighbours_ang": [2.69, 2.82, 2.82], "each_atom's_nearest_in_the_slab_ang": ["N 2.17, H 2.36", "H 2.66", "H 2.67"], "heights_over_the_clean_slab's_highest_atom_but_H_ang": [2.21, 3.39, 3.41], "largest_move_of_a_slab_atom_but_H_ang": 0.19, "bader_charge_e": 0.27, "atoms'_Hirshfeld_moments_muB": [0.0, 0.0, 0.0], "moment_of_the_cell_muB": 0.0, "work_function_eV": 3.91, "binding_within_the_cluster_lifted_off_and_frozen_eV": 6.1, "binding_of_that_frozen_cluster_to_the_slab_eV": 0.85, "distance_to_its_periodic_image_ang": 7.9, "atoms_from_its_middle_ang": ["Sb 0.75 1.24 -0.79", "Sb -1.53 0.08 0.38", "Sb 0.77 -1.32 0.41"], "nearest_slab_atoms_ang": ["N 0.40 0.55 -2.82", "H -0.05 -0.31 -2.38", "H 0.32 3.57 -1.98", "H -2.21 -0.97 -1.96", "H 0.38 -2.48 -1.96", "H 3.04 1.99 -1.98", "H -2.19 1.94 -1.97", "N 0.36 3.45 -2.99", "N 2.92 1.97 -3.00", "H 2.89 -0.99 -1.97"]}, "heaped": {"shape": "planar", "raised_atoms": 1, "distances_between_neighbours_ang": [2.73, 2.73, 2.8], "each_atom's_nearest_in_the_slab_ang": ["H 4.67", "H 2.79, H 2.85, H 2.90", "H 2.79, H 2.84, H 2.89"], "heights_over_the_clean_slab's_highest_atom_but_H_ang": [5.64, 3.32, 3.31], "largest_move_of_a_slab_atom_but_H_ang": 0.02, "bader_charge_e": -0.2, "atoms'_Hirshfeld_moments_muB": [0.2, 0.4, 0.5], "moment_of_the_cell_muB": 0.9, "work_function_eV": 4.08, "binding_within_the_cluster_lifted_off_and_frozen_eV": 6.1, "binding_of_that_frozen_cluster_to_the_slab_eV": 0.41, "distance_to_its_periodic_image_ang": 7.8, "atoms_from_its_middle_ang": ["Sb -0.10 0.17 1.55", "Sb -1.16 -0.79 -0.77", "Sb 1.26 0.62 -0.78"], "nearest_slab_atoms_ang": ["H -0.41 -2.19 -3.06", "H 2.11 -0.74 -3.06", "H -0.41 0.72 -3.07", "H 2.09 2.18 -3.06", "H -2.93 -0.72 -3.06"]}}, "lone_adatom": {"binding_against_the_free_atom_eV": {"PBEsol": 1.18, "r²SCAN+rVV10": 0.9, "RPBE": 0.17}, "in_PBEsol": {"each_atom's_nearest_in_the_slab_ang": ["N 2.13, N 2.13"], "heights_over_the_clean_slab's_highest_atom_but_H_ang": [1.75], "largest_move_of_a_slab_atom_but_H_ang": 0.2, "bader_charge_e": 0.71, "atoms'_Hirshfeld_moments_muB": [0.0], "moment_of_the_cell_muB": 0.0, "work_function_eV": 3.02}}, "free_atom's_unpaired_electrons": {"PBEsol": 3.0, "r²SCAN+rVV10": 3.0, "RPBE": 3.0}, "clean_slab_in_PBEsol": {"work_function_eV": 2.85}, "other_runs": "Those of the lone adatom, the clean slab and the other references are in this pair's record of two atoms, and each smaller cluster's in its own.", "notes_on_the_results": {"doubts": ["The lone adatom is only metastable. A separate search found one that stretches or opens a bond of the surface, and is more strongly bound by 0.41 eV in r²SCAN+rVV10 (31% of its binding) and 0.47 eV in RPBE (73% of its binding).", "No energy in RPBE is given that would use PBEsol's flat cluster of 3. ", "The program questioned the state or energy of the lone adatom in r²SCAN+rVV10 (lower_energy_magnetic_state), the flat cluster of 2 in r²SCAN+rVV10 (lower_energy_magnetic_state), the flat cluster in r²SCAN+rVV10 (lower_energy_magnetic_state), the heaped cluster in r²SCAN+rVV10 (lower_energy_magnetic_state) and the clean slab in r²SCAN+rVV10 (lower_energy_magnetic_state).", "The clean slab is magnetic in r²SCAN+rVV10, which may be an artefact, and the energies there include whatever of that magnetism the metal quenches."]}, "run_times": ["relaxations with a learned potential, and not DFT, 4 runs (111 atoms): 1 to 15 s each on one shared H100.", "search for a cluster's structures on the learned potential PET-MAD-S v1.6.0 (111 atoms): 382 s on 8 vCPUs (Intel Xeon).", "search for a cluster's structures on the learned potential PET-OMat-S v1.0.0 (111 atoms): 232 s on 8 vCPUs (Intel Xeon).", "PBEsol points of a first look at a cluster, in the DFT code, 4 runs (111 atoms): 115 to 273 s each on 8 vCPUs (AMD EPYC, AMD EPYC 9755, Intel Xeon).", "PBEsol points of a first look at a cluster (first steps chosen on PET-MAD-S v1.6.0, corrected to them), in the DFT code, 6 runs (111 atoms): 109 to 277 s each on 8 vCPUs (AMD EPYC, AMD EPYC 9755, Intel Xeon).", "PBEsol points of a first look at a cluster (first steps chosen on PET-OMat-S v1.0.0, corrected to them), in the DFT code, 6 runs (111 atoms): 111 to 144 s each on 8 vCPUs (AMD EPYC, AMD EPYC 9755).", "PBEsol points that relax a cluster, with the search for lower states (first steps chosen on PET-MAD-S v1.6.0, corrected to them), in the DFT code, 2 runs (111 atoms): 910 to 1,011 s each on 32 vCPUs (AMD EPYC).", "PBEsol points that relax a cluster, with the search for lower states (first steps chosen on PET-OMat-S v1.0.0, corrected to them), in the DFT code (111 atoms): 6,307 s on 32 vCPUs (Intel Xeon).", "PBEsol points that relax a cluster, with the search for lower states, in the DFT code (111 atoms): 737 s on 32 vCPUs (Intel Xeon).", "search for a cluster's structures at the lone adatom's depth, on the learned potential PET-MAD-S v1.6.0 (111 atoms): 157 s on 16 vCPUs (Intel Xeon).", "search for a cluster's structures at the lone adatom's depth, on the learned potential PET-OMat-S v1.0.0 (111 atoms): 122 s on 16 vCPUs (Intel Xeon).", "PBEsol points of a first look at a cluster (first steps chosen on PET-MAD-S v1.6.0, corrected to them), in the DFT code, 4 runs (111 atoms): 22 to 40 s each on one H100.", "PBEsol points of a first look at a cluster (first steps chosen on PET-OMat-S v1.0.0, corrected to them), in the DFT code, 4 runs (111 atoms): 17 to 36 s each on one H100.", "PBEsol points that relax a cluster (first steps chosen on PET-OMat-S v1.0.0, corrected to them), in the DFT code (111 atoms): 24 s on one H100.", "PBEsol points that relax a cluster, with the search for lower states (first steps chosen on PET-OMat-S v1.0.0, corrected to them), in the DFT code, 2 runs (111 atoms): 48 s each on one H100.", "r²SCAN+rVV10 points that relax a cluster, with the search for lower states (first steps chosen on PET-OMat-S v1.0.0, corrected to them), in the DFT code (111 atoms): 130 s on one H100.", "RPBE points that relax a cluster, with the search for lower states (first steps chosen on PET-OMat-S v1.0.0, corrected to them), in the DFT code (111 atoms): 63 s on one H100.", "PBEsol single points of a cluster lifted off its slab, with the search for lower states, in the DFT code (3 atoms): 10 s on one H100.", "r²SCAN+rVV10 points that relax a cluster, with the search for lower states, in the DFT code (111 atoms): 5,044 s on 32 vCPUs (Intel Xeon).", "RPBE points that relax a cluster, with the search for lower states, in the DFT code (111 atoms): 2,842 s on 32 vCPUs (Intel Xeon).", "PBEsol single points of a cluster lifted off its slab, with the search for lower states, in the DFT code (3 atoms): 33 s on 8 vCPUs (Intel Xeon)."]}